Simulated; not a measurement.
{"series": "Adsorption of HF on monoclinic HfO₂(-111), beyond DFT", "what_changes": "how the surface is ended", "about": "These values are gathered from the members' own records, and the series may have further members that aren't given here. A pair of members is compared in the methods that have both. The methods disagree on it if two put it in opposite orders, each by more than any stated margin, and it's otherwise too close to tell if one is within that margin. Signs are counted likewise. A percentage is null where the mean size is within the margin. Agreement between methods doesn't show that they're right.", "quantities": [{"quantity": "adsorption energy, in eV", "methods_and_checks": ["Plane-wave PAW DFT, with one adsorbate in a periodic slab's cell. A learned potential proposed the poses, r²SCAN+rVV10 relaxed the best, and the other functionals took its lowest structure, which they relaxed again on metals and left as it was elsewhere, so another form may be lower in them. Each value is for the lowest structure found in which the adsorbate stays whole, counted from the clean slab and the free adsorbate, and is negative for binding. A member that reacted in every start, or in effect in its lowest structure, is missing. Reactions weren't searched for and no barrier was calculated, so a member with no remark on a lower product may be only metastable too. Members can also differ in their cell, as each one's coverage shows, and unlike surfaces in their slab's thickness and in how fully they're ended. The methods beyond DFT are single points on r²SCAN+rVV10's structures. The RPA takes the whole slab and PBEsol's orbitals, and rSE adds renormalised single excitations. A CCSD(T)-corrected value is RPA+rSE's on the slab, or failing that r²SCAN+rVV10's, plus CCSD(T)'s difference from it on a capped cluster."], "members": [{"member": "bare monoclinic HfO₂(-111)", "note": "0.8 per nm²; F bonded to the surface's Hf at 2.44 Å, hydrogen-bonded; the search also met a lower product of a reaction, at -2.23 eV in r²SCAN+rVV10; in r²SCAN+rVV10 its class is unchecked against measurements; in RPA+rSE its class is unchecked against measurements; a value beyond DFT has a doubt", "RPA+rSE": -0.33, "RPA": -0.17, "r²SCAN+rVV10": -0.4, "rev-vdW-DF2": -0.26, "RPBE-D3": -0.13, "HSE06-D3": -0.28, "ωB97M-V": -0.29}, {"member": "chlorinated monoclinic HfO₂(-111), with 2.3 terminal Cl and 6.9 bridging Cl per nm²", "note": "0.8 per nm²; hydrogen-bonded; the search also met a lower product of a reaction, at -0.87 eV in r²SCAN+rVV10; in r²SCAN+rVV10 its class is unchecked against measurements; in RPA+rSE its class is unchecked against measurements", "RPA+rSE": -0.36, "RPA": -0.25, "r²SCAN+rVV10": -0.38, "rev-vdW-DF2": -0.32, "RPBE-D3": -0.27, "HSE06-D3": -0.33, "ωB97M-V": -0.34}, {"member": "fluorinated monoclinic HfO₂(-111), with 18.3 F per nm²", "note": "0.8 per nm²; F bonded to the surface's Hf at 2.25 Å, hydrogen-bonded, with 1 Hf–F bond of the slab opened; counted from a metastable form of the clean slab; in r²SCAN+rVV10 its class is unchecked against measurements; in RPA+rSE its class is unchecked against measurements", "RPA+rSE": -0.74, "RPA": -0.64, "r²SCAN+rVV10": -0.82, "rev-vdW-DF2": -0.62, "RPBE-D3": -0.36, "HSE06-D3": -0.71, "ωB97M-V": -0.73}, {"member": "hydroxylated monoclinic HfO₂(-111), with 2.3 terminal OH and 2.3 bridging OH per nm²", "note": "0.8 per nm²; F bonded to the surface's Hf at 2.30 Å, hydrogen-bonded; the search also met a lower product of a reaction, at -1.87 eV in r²SCAN+rVV10; in r²SCAN+rVV10 its class is unchecked against measurements; in RPA+rSE its class is unchecked against measurements", "RPA+rSE": -0.71, "RPA": -0.54, "r²SCAN+rVV10": -0.77, "rev-vdW-DF2": -0.61, "RPBE-D3": -0.44, "HSE06-D3": -0.64, "ωB97M-V": -0.69}, {"member": "hydroxylated monoclinic HfO₂(-111), with 2.3 terminal OH, 2.3 bridging OH and 2.3 H₂O per nm²", "note": "0.8 per nm²; hydrogen-bonded; the search also met a lower product of a reaction, at -1.79 eV in r²SCAN+rVV10; in r²SCAN+rVV10 its class is unchecked against measurements; in RPA+rSE its class is unchecked against measurements", "RPA+rSE": -0.75, "RPA": -0.61, "r²SCAN+rVV10": -0.81, "rev-vdW-DF2": -0.77, "RPBE-D3": -0.68, "HSE06-D3": -0.78, "ωB97M-V": -0.71}], "agreement": {"margin": 0.05, "all methods": {"on_each_member's_sign": {"agree": 5, "disagree": 0}, "on_each_pair's_order": {"agree": 6, "disagree": 1, "too_close_to_tell": 3}}, "RPA against RPA+rSE": {"on_each_member's_sign": {"agree": 5, "disagree": 0}, "on_each_pair's_order": {"agree": 6, "disagree": 0, "too_close_to_tell": 4}, "mean_difference": 0.136, "mean_absolute_difference_as_percent_of_the_mean_size": 23.5, "mean_absolute_difference_in_changes_between_members_as_percent_of_their_mean_size": 15.6}, "r²SCAN+rVV10 against RPA+rSE": {"on_each_member's_sign": {"agree": 5, "disagree": 0}, "on_each_pair's_order": {"agree": 6, "disagree": 0, "too_close_to_tell": 4}, "mean_difference": -0.058, "mean_absolute_difference_as_percent_of_the_mean_size": 10.0, "mean_absolute_difference_in_changes_between_members_as_percent_of_their_mean_size": 10.7}, "rev-vdW-DF2 against RPA+rSE": {"on_each_member's_sign": {"agree": 5, "disagree": 0}, "on_each_pair's_order": {"agree": 6, "disagree": 0, "too_close_to_tell": 4}, "mean_difference": 0.062, "mean_absolute_difference_as_percent_of_the_mean_size": 12.1, "mean_absolute_difference_in_changes_between_members_as_percent_of_their_mean_size": 27.9}, "RPBE-D3 against RPA+rSE": {"on_each_member's_sign": {"agree": 5, "disagree": 0}, "on_each_pair's_order": {"agree": 6, "disagree": 0, "too_close_to_tell": 4}, "mean_difference": 0.202, "mean_absolute_difference_as_percent_of_the_mean_size": 34.9, "mean_absolute_difference_in_changes_between_members_as_percent_of_their_mean_size": 65.6}, "HSE06-D3 against RPA+rSE": {"on_each_member's_sign": {"agree": 5, "disagree": 0}, "on_each_pair's_order": {"agree": 6, "disagree": 0, "too_close_to_tell": 4}, "mean_difference": 0.03, "mean_absolute_difference_as_percent_of_the_mean_size": 7.3, "mean_absolute_difference_in_changes_between_members_as_percent_of_their_mean_size": 18.0}, "ωB97M-V against RPA+rSE": {"on_each_member's_sign": {"agree": 5, "disagree": 0}, "on_each_pair's_order": {"agree": 6, "disagree": 0, "too_close_to_tell": 4}, "mean_difference": 0.026, "mean_absolute_difference_as_percent_of_the_mean_size": 4.5, "mean_absolute_difference_in_changes_between_members_as_percent_of_their_mean_size": 6.6}}}]}